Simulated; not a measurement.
{"formula": "MoO3", "space_group": "Pnma", "property": "lattice thermal conductivity", "of": {"temperature_K": 300}, "method": {"name": "harmonic phonons by finite displacements in r²SCAN", "program": "Our DFT code for the forces and phonopy 4.13 for the interpolation, with our own scripts for the force constants and sums", "known_error": "In our tests of r²SCAN, 11 of 136 crystals with a measured structure had an imaginary mode, and in 7 crystals whose lowest mode was at 20i to 73i cm⁻¹, VASP's lay within 9 cm⁻¹ of it."}, "notes": ["Wavevectors q are in the reciprocal axes of the conventional cell.", "The remaining notes are on the crystal's structure and ground state.", "A crystal with this formula and space group has been made, but this one began from another, predicted structure, and needn't have the same arrangement of atoms.", "The gap in r²SCAN is typically 20 to 30% too narrow, by our tests."], "caution": "Some of these results are doubtful; see the notes after them.", "structure": {"cell": {"a": 7.186, "b": 5.565, "c": 5.523}, "sites": [["Mo", "4c", 0.2592, 0.25, 0.167], ["O", "4c", 0.4968, 0.25, 0.3115], ["O", "8d", 0.2151, 0.5078, 0.4743]], "relaxed_in": "r²SCAN", "starting_structure": "a guess, made by putting other elements into another crystal's structure, and relaxing or resizing it with learned potentials"}, "values": {"conductivity_W_per_m_K": null}, "ground_state": {"method": "r²SCAN", "program": "our DFT code", "energy_above_hull_meV_per_atom": 0, "magnetic_order": "none"}, "notes_on_the_results": {"notes": ["No conductivity was calculated, since the Boltzmann equation needs every phonon to be real.", "There are imaginary modes at 2 of the 8 wavevectors that were calculated. The lowest calculated mode is 30i cm⁻¹ at q = (1/2, 0, 0). It has 90% of its kinetic energy on O and 10% on Mo. O moves furthest. So the crystal would distort at 0 K, unless zero-point motion prevents it. Heat can make such a structure stable, which harmonic phonons can't show."]}, "run_times": {"this_property": ["Our DFT code, r²SCAN single point (16 atoms, 128 k-points): 18 s on 4 vCPUs (AMD EPYC).", "Our DFT code, r²SCAN single point, 59 runs: from 10 s (16 atoms, 128 k-points) to 38 s (32 atoms, 64 k-points) on 16 vCPUs (AMD EPYC), summing to 22 min.", "Our DFT code, r²SCAN DFPT permittivity and Born charges with their ground state (16 atoms, 72 k-points, further k-points of its own for the field's response): 19 s on 16 vCPUs (AMD EPYC).", "phonopy, phonon spectrum and thermal properties from given force constants (16 atoms): 4 s on 4 vCPUs (AMD EPYC).", "phonopy, phonon density of states from given force constants (16 atoms): 2 s on 4 vCPUs (AMD EPYC).", "Together these used 5.9 vCPU-hours."]}}